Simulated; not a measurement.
{"property": "cleavage with guests", "host": "Fe", "host_structure": "bcc", "plane": "(1 0 0)", "guest": "As on Fe sites", "coverage": "3.22 per nm², which is 1 in 4 of the plane's own cells", "series": ["The cleavage of bcc Fe on (1 0 0), with guests on Fe sites, 1 in 4 cells", "The cleavage of bcc Fe on (1 0 0), with As on Fe sites"], "definition": "The guests lie in an ordered sheet at the cut. The work of separation is the energy to part the crystal at a cut, per unit area, and so is the sum of the two new faces' energies. The rigid one moves the two sides apart with no atom relaxed, and the traction is its slope with the opening. The relaxed work's change for each guest is the guest's energy on the new face less that in the crystal, which is the segregation energy in Rice and Wang's theory of embrittlement. A negative one weakens the crystal. The number of guests is fixed, as in a fast fracture, and every cell is neutral. The relaxed work takes them from their lowest form in the crystal to their lowest on a face, and the rigid one parts the crystal as it has relaxed around them. The rigid values are those of one cut. The cut one layer further along, or one that leaves the guests on the other half, can be weaker. Other defects of the same atoms in the crystal, such as an interstitial guest beside a vacancy, weren't searched, and may be lower. The z axis is the plane's normal, so a slab's upper face is (1 0 0).", "method": "PBEsol in VASP 6.6.1 (a patched build), on 40 sites that are 13.9 Å thick, in a cell of 5.58 × 5.58 Å, with about 12.5 Å of vacuum once they're apart. The learned potential PET-OMat ranked the plane's cuts, of which PBEsol's lowest was taken, and searched the clean faces for a reconstruction in this cell. It then relaxed the guest from the faces' outermost Fe sites, and from each sort of Fe site in the crystal, in 22 relaxations. PBEsol relaxed the lowest forms, and every value and structure here is DFT's. In the crystal the plane's lattice and the cell's lean were held, and its height relaxed on the coarser mesh, so the traction at no opening isn't quite zero. The guest was given no moment of its own in its relaxations. Proposed forms in which a layer peels off, or a whole dense plane of a clean face slides onto other sites, were left out, since in a metastable crystal they begin another phase. The slab's middle, with 8 of its atoms, was held as in the crystal. The rest was relaxed on 25 k-points, and the energy is on 64 k-points, with Methfessel–Paxton smearing of 0.16 eV and, where its faces differ, a dipole correction. A relaxation had that only if the slab has a gap and its two vacuum levels differ by over 1 eV. The closed cell has the same points in the plane, and its cut was opened by lengthening its third vector, with fewer points along that as it opens, which can move the curve's tail by up to 3% of the work. All values are from plane waves to 600 eV and the PAW datasets Fe_sv_GW and As_d. Stresses were corrected for the basis's Pulay stress. The runs had collinear spin, from a ferromagnetic start. r²SCAN, RPBE and r²SCAN+rVV10 repeated the key energies, and the traction at PBEsol's peak, as single points on its structures, strained to their own lattices, but for r²SCAN+rVV10, which is on r²SCAN's. The other functionals had the starting moments of PBEsol's magnetic states, and tried no others. Bader's charges are from critic2. Neighbours are listed out to 2.95 Å, or to 1.22 times the nearest one's distance if that is more, and gaps are those on the k-mesh. There is no spin–orbit coupling, zero-point motion or temperature.", "known_errors": "On the cases calculated so far, the main method missed its check against published measurements, most of them taken from abstracts or at second hand: against solutes' measured enthalpies of segregation to elements' surfaces, the sign was right in 63 of 69. The size was off by 85% (0.33 eV) at the median of 30, and typically 1.7 times the measured one, and the order was right in 87% of the pairs whose measurements differ by over 30%. In a few tests, a finer k-mesh, a thicker slab or single points in a second code, our DFT code, moved a guest's change in the relaxed work by about 0.01 eV, or under 1% of its cell's work. A harder search of 9 random cases moved none by over 0.01 eV. Those forms are included, but a face, or a guest on a site, may have a lower one too. The changes in the rigid work and the traction depend far more on the guest's form, and on how it lies to the cut: with N in AlN, two equally low forms give the first as 0.0 and −1.0 eV. r²SCAN overstates ferromagnetic metals' moments, so PBEsol is the main method here.", "doubts": ["Some of these results are doubtful; see the notes after them."], "change_in_the_relaxed_work_eV_per_guest": {"PBEsol": -1.8, "r2SCAN": -1.3, "RPBE": -1.57, "r2SCAN+rVV10": null}, "agreement_on_that_change": "The methods agree on the sign. They span 0.5 eV, or 32% of their mean size.", "change_in_the_relaxed_work_percent": {"PBEsol": -15.0, "r2SCAN": -13.4, "RPBE": -17.5, "r2SCAN+rVV10": null}, "change_in_the_rigid_work_eV_per_guest": {"PBEsol": -1.73, "r2SCAN": -1.2, "RPBE": -1.5, "r2SCAN+rVV10": null}, "change_in_the_peak_traction_percent": {"PBEsol": -14.3, "r2SCAN": -12.9, "RPBE": -14.8, "r2SCAN+rVV10": null}, "agreement_on_the_traction's_change": "The methods agree on the sign. They span 1.9 percentage points, or 14% of their mean size.", "relaxed_work_of_separation_J_per_m2": {"with_guests": {"PBEsol": 5.28, "r2SCAN": 4.13, "RPBE": 3.62, "r2SCAN+rVV10": 4.76}, "clean": {"PBEsol": 6.21, "r2SCAN": 4.77, "RPBE": 4.39, "r2SCAN+rVV10": null}}, "peak_traction_GPa": {"with_guests": {"PBEsol": 35.2, "r2SCAN": 28.1, "RPBE": 25.7, "r2SCAN+rVV10": 29.7}, "clean": {"PBEsol": 41.0, "r2SCAN": 32.2, "RPBE": 30.2, "r2SCAN+rVV10": null}}, "cut": {"bonds_broken_in_the_cell": "16 Fe–Fe of 2.41 Å, 8 Fe–Fe of 2.79 Å", "outermost_atoms": "4 Fe on both faces", "gap_between_its_atomic_planes_ang": 1.39}, "perfect_crystal_PBEsol": {"space_group": "Im-3m (229)", "conventional_cell_to_which_the_indices_refer": {"a_ang": 2.788}, "atoms": [{"element": "Fe", "neighbours_ang": "8 Fe at 2.415, 6 Fe at 2.788", "bader_charge_e": 0.0, "moment_muB": 2.11}]}, "guest_in_the_crystal_PBEsol": {"distance_from_the_cut's_middle_ang": 0.71, "neighbours_ang": "8 Fe at 2.446, 4 Fe at 2.788, 2 Fe at 2.817", "bader_charge_e": -0.41, "moment_muB": -0.08, "expansion_along_the_normal_ang": 0.07, "starts_on_the_coarser_mesh": [{"start": "one of the search's", "ended": "as the one given"}], "structure": {"cell_ang": [[5.576, 0.0, 0.0], [0.0, 5.576, 0.0], [0.0, 0.0, 14.005]], "atoms_ang": ["Fe 1.382 -1.382 0.723", "Fe 2.788 -2.788 2.117", "Fe 4.182 -4.182 3.516", "Fe 5.576 -5.576 4.901", "Fe 6.970 -6.970 6.302", "Fe 8.364 -8.364 7.698", "Fe 9.758 -9.758 9.089", "Fe 11.152 -11.152 10.502", "Fe 12.534 -12.534 11.882", "Fe 1.382 1.382 0.723", "Fe 2.788 0.000 2.113", "Fe 4.182 -1.394 3.516", "Fe 5.576 -2.788 4.908", "Fe 6.970 -4.182 6.302", "Fe 8.364 -5.576 7.697", "Fe 9.758 -6.970 9.089", "Fe 11.152 -8.364 10.491", "Fe 12.534 -9.770 11.882", "Fe 13.940 -11.152 13.305", "Fe 4.194 -1.382 0.723", "Fe 5.576 -2.788 2.113", "Fe 6.970 -4.182 3.516", "Fe 8.364 -5.576 4.908", "Fe 9.759 -6.970 6.302", "Fe 11.152 -8.364 7.697", "Fe 12.546 -9.758 9.089", "Fe 13.940 -11.152 10.491", "Fe 15.346 -12.534 11.882", "Fe 16.728 -13.940 13.305", "Fe 4.194 1.382 0.723", "Fe 5.576 0.000 2.103", "Fe 6.970 -1.394 3.516", "Fe 8.364 -2.788 4.907", "Fe 9.759 -4.182 6.302", "Fe 11.152 -5.576 7.704", "Fe 12.546 -6.970 9.089", "Fe 13.940 -8.364 10.488", "Fe 15.346 -9.770 11.882", "Fe 16.728 -11.152 13.305", "As 13.940 -13.940 13.305"]}}, "guest_on_a_face_PBEsol": {"face": "upper", "height_over_the_host's_outermost_atom_ang": 0.14, "neighbours_ang": "4 Fe at 2.471, 4 Fe at 2.792, 1 Fe at 2.925", "bader_charge_e": -0.46, "moment_muB": -0.06, "work_function_eV": {"upper_face": 3.94, "lower_face": 4.01}, "moment_muB_per_cell": 88.88, "starts_on_the_coarser_mesh": [{"start": "one of the search's", "ended": "as the one given"}], "structure": {"cell_ang": [[5.576, 0.0, 0.0], [0.0, 5.576, 0.0], [0.0, 0.0, 25.0]], "atoms_ang": ["Fe 1.392 -1.392 6.261", "Fe 2.787 -2.787 7.628", "Fe 4.180 -4.181 9.048", "Fe 5.575 -5.575 10.442", "Fe 6.969 -6.969 11.826", "Fe 8.363 -8.363 13.220", "Fe 9.755 -9.755 14.608", "Fe 11.151 -11.151 16.009", "Fe 12.551 -12.552 17.426", "Fe 1.392 1.394 6.261", "Fe 2.787 0.001 7.628", "Fe 4.180 -1.394 9.048", "Fe 5.575 -2.787 10.438", "Fe 6.969 -4.181 11.826", "Fe 8.363 -5.575 13.220", "Fe 9.755 -6.972 14.608", "Fe 11.151 -8.363 15.999", "Fe 12.551 -9.751 17.426", "Fe 13.939 -11.151 18.784", "Fe 4.182 -1.392 6.261", "Fe 5.575 -2.787 7.628", "Fe 6.970 -4.181 9.048", "Fe 8.363 -5.575 10.438", "Fe 9.757 -6.969 11.826", "Fe 11.151 -8.363 13.220", "Fe 12.547 -9.755 14.608", "Fe 13.939 -11.151 15.999", "Fe 15.327 -12.552 17.426", "Fe 16.727 -13.939 18.784", "Fe 4.182 1.394 6.261", "Fe 5.575 0.001 7.631", "Fe 6.970 -1.394 9.048", "Fe 8.363 -2.787 10.438", "Fe 9.757 -4.181 11.826", "Fe 11.151 -5.575 13.220", "Fe 12.547 -6.972 14.608", "Fe 13.939 -8.363 16.003", "Fe 15.327 -9.751 17.426", "Fe 16.727 -11.151 18.718", "As 13.939 -13.939 18.927"]}}, "clean_slab_PBEsol": {"work_function_eV": 4.01, "moment_muB_per_cell": 92.47, "largest_move_from_the_crystal's_sites_ang": 0.01}, "rigid_opening_with_guests_PBEsol": {"columns": ["opening_ang", "energy_J_per_m2", "traction_GPa", "largest_moment_muB"], "rows": ["0 | 0.0 | 0.0 | 2.27", "0.25 | 0.365 | 25.3 | 2.46", "0.45 | 0.971 | 33.6 | 2.56", "0.59 | 1.459 | 35.2 | 2.6", "0.65 | 1.672 | 34.9 | 2.61", "0.9 | 2.514 | 30.6 | 2.65", "1.4 | 3.697 | 17.7 | 2.79", "2.2 | 4.693 | 8.14 | 2.88", "apart | 5.332 | – | 2.88"]}, "rigid_opening_clean_PBEsol": {"columns": ["opening_ang", "energy_J_per_m2", "traction_GPa", "largest_moment_muB"], "rows": ["0 | 0.0 | 0.3 | 2.11", "0.25 | 0.413 | 28.7 | 2.34", "0.45 | 1.104 | 38.9 | 2.47", "0.65 | 1.917 | 41.0 | 2.54", "0.9 | 2.909 | 36.9 | 2.6", "1.4 | 4.327 | 20.5 | 2.78", "2.2 | 5.454 | 9.22 | 2.89", "apart | 6.221 | – | 2.87"]}, "notes_on_the_results": {"doubts": ["r²SCAN+rVV10 gave no result for the clean crystal. Its run crashed, or ran out of time or memory."]}, "run_times": ["PBEsol relaxation of the crystal, in VASP (1 atoms): 169 s on 16 vCPUs (AMD EPYC).", "a search of cuts and their faces on the learned potential PET-OMat (10 atoms): 63 s on 16 vCPUs (AMD EPYC).", "PBEsol relaxation of a slab, in VASP (10 atoms): 388 s on 16 vCPUs (AMD EPYC).", "PBEsol relaxation of a slab, from a shake, in VASP (10 atoms): 1,661 s on 16 vCPUs (AMD EPYC).", "a search of faces in a wider cell on the learned potential PET-OMat (40 atoms): 202 s on 16 vCPUs (AMD EPYC).", "PBEsol relaxation of a slab, in VASP, 2 runs (40 atoms): 2,625 to 6,318 s each on 32 vCPUs (AMD EPYC).", "PBEsol relaxation of a slab, from a shake, in VASP (40 atoms): 18,763 s on 32 vCPUs (AMD EPYC).", "a search of a guest's sites on the learned potential PET-OMat (40 atoms): 65 s on 16 vCPUs (AMD EPYC).", "PBEsol single point of the closed cell, in VASP, 3 runs (40 atoms): 1,104 to 3,907 s each on 32 vCPUs (AMD EPYC, Intel Xeon).", "PBEsol single point of a slab, in VASP, 4 runs (40 atoms): 4,225 to 8,343 s each on 32 vCPUs (AMD EPYC, Intel Xeon).", "PBEsol single point of a partly opened cut, in VASP, 13 runs (40 atoms): 2,888 to 6,087 s each on 32 vCPUs (AMD EPYC, Intel Xeon).", "r²SCAN relaxation of the crystal, in VASP (1 atoms): 167 s on 16 vCPUs (AMD EPYC).", "r²SCAN single point of the closed cell, in VASP, 2 runs (40 atoms): 4,230 to 4,845 s each on 32 vCPUs (AMD EPYC).", "r²SCAN single point of a slab, in VASP, 4 runs (40 atoms): 5,481 to 35,090 s each on 32 vCPUs (AMD EPYC).", "r²SCAN single point of a partly opened cut, in VASP, 2 runs (40 atoms): 7,136 to 8,795 s each on 32 vCPUs (AMD EPYC).", "RPBE relaxation of the crystal, in VASP (1 atoms): 84 s on 16 vCPUs (AMD EPYC).", "RPBE single point of the closed cell, in VASP, 2 runs (40 atoms): 3,706 to 4,063 s each on 32 vCPUs (AMD EPYC).", "RPBE single point of a slab, in VASP, 4 runs (40 atoms): 6,935 to 10,576 s each on 32 vCPUs (AMD EPYC, Intel Xeon).", "RPBE single point of a partly opened cut, in VASP, 2 runs (40 atoms): 3,681 to 5,458 s each on 32 vCPUs (AMD EPYC).", "r²SCAN+rVV10 single point of the closed cell, in VASP, 2 runs (40 atoms): 5,513 to 6,560 s each on 32 vCPUs (AMD EPYC).", "a single point, in VASP, with no result as it passed its time limit: 36,004 s on 32 vCPUs (Intel Xeon).", "r²SCAN+rVV10 single point of a slab, in VASP, 3 runs (40 atoms): 10,759 to 15,346 s each on 32 vCPUs (AMD EPYC).", "r²SCAN+rVV10 single point of a partly opened cut, in VASP, 2 runs (40 atoms): 5,921 to 7,371 s each on 32 vCPUs (AMD EPYC).", "PBEsol relaxation of the crystal with its guest, in VASP (40 atoms): 4,165 s on 32 vCPUs (AMD EPYC)."]}